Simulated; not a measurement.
{"formula": "AlTe", "space_group": "R-3m", "property": "Bader charges", "method": {"name": "r²SCAN+rVV10, with Bader's analysis of the density", "program": "our DFT code", "known_error": "In our tests on over 100 crystals, our DFT code's and VASP's mean charges of an element differed by 0.01 e in the median, and by about 0.3 e at most, in perchlorates, where our DFT code's match a calculation with all the electrons."}, "notes": ["A Bader charge is not an oxidation state: in a salt it's usually smaller, and in an alloy it also counts how the atoms share the space.", "Our own script averages the atoms' charges, and gives any maximum of the density on a bond between two like atoms of a non-metal or metalloid to those atoms.", "The values leave out spin–orbit coupling.", "The remaining notes are on the crystal's structure and ground state.", "The gap in r²SCAN+rVV10 is typically 20 to 30% too narrow, by our tests."], "caution": "Some of these results are doubtful; see the notes after them.", "structure": {"cell": {"a": 4.095, "c": 25.916}, "sites": [["Al", "6c", 0, 0, 0.0492], ["Te", "6c", 0, 0, 0.2356]], "relaxed_in": "r²SCAN+rVV10", "starting_structure": "a guess, made by putting other elements into a known structure and scaling its cell"}, "values": {"mean_charges_e": {"Al": null, "Te": -1.34}, "mean_basin_volumes_Å3": {"Al": 11.4, "Te": 47.9}, "electrons_outside_the_atoms_per_formula_unit": null}, "ground_state": {"method": "r²SCAN+rVV10", "program": "our DFT code", "energy_above_hull_meV_per_atom": 4, "magnetic_order": "none"}, "notes_on_the_results": {"notes": ["The density has maxima away from the nuclei, whose 0.37 electrons per formula unit belong to no atom.", "Some are so faint that a small change of the density could remove them. Al has +1.70 e with them and about +1.34 without, so its charge is not settled.", "The basins leave out 5% of the cell, where the density is under 0.001 electrons per bohr³ or belongs to no atom."]}, "run_times": {"this_property": ["Our DFT code, r²SCAN+rVV10 single point with Bader charges (4 atoms, 392 k-points): 20 s on 4 vCPUs (Intel Xeon)."]}}